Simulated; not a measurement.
{"reaction": "MoCl5 + Si(CH3)(OSiH3)3 → Mo(CH3)Cl4 + SiCl(OSiH3)3", "site": "Si(CH3)(OSiH3)3 stands for a methyl. The surface is a low-k SiOCH.", "what": "Exchange. It breaks Mo–Cl and Si–C, and makes Mo–C and Si–Cl.", "about": "In area-selective deposition, unwanted growth often starts at a few sites or flaws of the surface that should stay bare. This is one first reaction at such a site, of a precursor, a fragment of one, an inhibitor, a co-reactant or a by-product. The second reactant is a small molecule that stands for one site of a surface, and its other groups only cap the bonds that would go on into the solid. It's free in the gas, so it lacks the solid's stiffness, crowding and neighbouring sites, and a cap that bends round and binds can set a value or a trend. Each molecule is taken as a monomer, though some dimerise, as many of Al's do. The entropies and rates are those of two free molecules, so they don't give a chance of sticking to a surface. The reaction was listed by rule, so the same pair may react faster in another way, and its molecules may never have been made. A complex may be held by a cap, and needn't be the lowest. Formulas show which atoms were joined at the start, and no multiple bonds.", "method": {"program": "PySCF 2.15.1, in Gaussian basis sets with density fitting. Elements beyond Kr have scalar-relativistic core potentials, and lighter ones no relativity.", "search": "The learned potential OrbMol-v2 searched each molecule's shapes, conformers and spins. It sought the path from random guesses with the bonds half made, and by drawing the free molecules together, and followed each saddle down on both sides. Isomers of one complex are taken to interconvert freely.", "structures": "The lowest few forms of each molecule and the lowest path's saddles were relaxed in ωB97X-D3(BJ), in def2-TZVP with def2-SVP on C and H. So were that path's intermediates, and the reactants' complex and the deepest one where the potential binds them by over 34 kJ/mol, in one whole spin. That functional also gave the harmonic vibrations (by finite differences), the dipoles, the Mayer bond orders and the Hirshfeld charges, whose free atoms are spherical, spin-restricted Hartree–Fock ones.", "energies": "Single points on those structures in def2-TZVPD, with no counterpoise correction. ωB97M-V is the main method, and each molecule has the spin that is lowest in it. Open shells are unrestricted, and so is a singlet saddle, pair's complex or molecule with a partly filled d shell, where ωB97X-D3(BJ) finds that lower. Those states were tested for stability only in that functional, from which the others start. The d⁰ molecules of Cr, Ru and Os were tested too, unless a doubt says otherwise, but are taken as open shells only where all four functionals prefer that by 8 kJ/mol or more, since exact exchange favours it. Other singlet molecules are restricted and untested. r²SCAN has no exact exchange, and usually puts barriers too low. Spin–orbit coupling is left out, but for the levels of free O, OH and halogen atoms, which are from separate first-order PBE0 runs in our DFT code.", "CCSD(T)": "On restricted Hartree–Fock orbitals with a frozen core, in def2-TZVPP, plus MP2's change on going to def2-QZVPP. It isn't extrapolated to a complete basis. Transition metals' outer s and p shells, and the d shells of Ga to Br and In to I, are correlated in these valence bases with no counterpoise correction, which overbinds their saddles and complexes (by up to 26 kJ/mol, or 39%, in a few tests in MP2).", "thermal_terms": "Ideal gases at 1 bar, of rigid rotors with unscaled harmonic vibrations, each in one conformer. The entropy of modes under about 100 cm⁻¹ is damped by Grimme's formula. All the methods share these terms.", "rates": "Transition-state theory from the free reactants over each saddle, with Eckart's tunnelling. That is in series with their meeting, as hard spheres 5 Å across, and with the products' parting, by detailed balance with such a meeting (or for a single product, with its falling apart at kT/h). They're forward rates, in the limit of high pressure, with any complex in a steady state. An error of 10 kJ/mol changes one eightfold at 300 °C. The shared entropies' error can be tenfold too, and isn't in the spread."}, "known_errors": ["Against measurements on small molecules, ωB97M-V missed three of our five marks. Its reaction enthalpies are off by 7 kJ/mol on average (8%) in 27 cases with no transition metal, which passed, and by 20 (24%) in 14 with one, which missed. Its 16 rates of abstraction are off threefold on average, which passed. Its 12 other rates are off twentyfold, and their changes between like cases by 106%, which missed. The worst are its only two of transition metals: Ti(NMe2)4 with NH3 is ten million times too slow, for no known reason, and Fe(CO)4 with H2, which changes spin, 20,000 times too fast. Its 20 activation energies are off by 7 kJ/mol (42%), which missed. In that order CCSD(T), which lacks that Ti case, is off by 6%, 16%, elevenfold, eightfold and 21%. Four more cases have no calculated rate. Nearly all the rates are of silanes and germanes, and none is of Mo, W, Ru, Rh or Ir, nor of an exchange between centres, a silylation, an addition to an oxo or a transfer of O.", "In 47 random cases with a rate, most of them small, a separate search from other random starts gave one over ten times higher in 1 (2%), by 300,000 times, and over ten times lower in 2.", "DFT refines only the potential's lowest saddle for a stage, unless that fails. ", "No site's model was checked against a measurement on a surface. So a small difference between two sites may be chance."], "molecules": {"MoCl5": {"spin": "doublet", "reacting_bonds": ["Mo–Cl 2.28 Å, order 1.13"], "charges_e": ["Mo +0.65"], "dipole_D": 1.23, "symmetry_number": 2}, "Si(CH3)(OSiH3)3": {"spin": "singlet", "reacting_bonds": ["Si–C 1.84 Å, order 1.22"], "charges_e": ["Si +0.57"], "dipole_D": 0.15, "symmetry_number": 3}, "Mo(CH3)Cl4": {"spin": "doublet", "reacting_bonds": ["Mo–C 2.09 Å, order 1.12"], "charges_e": ["Mo +0.66"], "dipole_D": 2.07, "symmetry_number": 1}, "SiCl(OSiH3)3": {"spin": "singlet", "reacting_bonds": ["Si–Cl 2.06 Å, order 1.12"], "charges_e": ["Si +0.57"], "dipole_D": 0.12, "symmetry_number": 3}}, "reaction_enthalpy_at_298_K_kJ_mol": {"ωB97M-V": -17.2, "PW6B95-D3(BJ)": -4.8, "PBE0-D3(BJ)": -7.3, "r²SCAN-D4": -2.4, "CCSD(T)": -14.9, "range": "14.8 kJ/mol, 159% of their mean size", "signs": "agree"}, "of_which_zero_point_kJ_mol": -2.2, "reaction_entropy_at_298_K_J_mol_K": 21.8, "ωB97M-V_reaction_free_energy_at_1_bar_kJ_mol": {"100 °C": -24.7, "200 °C": -25.8, "300 °C": -26.8, "400 °C": -27.7}, "paths": [{"whole_spin": "doublet", "tries": 224, "path": "The lowest found. A lower one may exist.", "stages": [{"imaginary_mode_cm-1": "107i", "enthalpy_over_the_free_reactants_at_298_K_kJ_mol": {"ωB97M-V": 133.9, "PW6B95-D3(BJ)": 133.2, "PBE0-D3(BJ)": 136.7, "r²SCAN-D4": 150.9, "range": "17.7 kJ/mol, 13% of their mean size", "signs": "agree"}, "of_which_zero_point_kJ_mol": 5.4, "entropy_at_298_K_J_mol_K": -218.7, "parting": ["Mo–Cl 2.52 Å, order 0.59", "Si–C 2.24 Å, order 0.39"], "forming": ["Mo–C 2.19 Å, order 0.88", "Si–Cl 2.64 Å, order 0.41"], "charge_on_the_first_reactants_atoms_e": -0.16, "spin_on_them": 1.01, "structure_Å": "Mo 0.00 0.00 0.00; Cl -1.62 0.56 -1.45; Cl 0.17 2.23 0.53; Cl -0.78 -2.16 -0.10; Cl 1.91 -0.26 -1.11; Cl 1.53 -0.61 1.91; C -1.12 -0.03 1.87; H -0.67 0.80 2.46; H -2.19 0.21 1.78; H -1.08 -1.09 2.19; Si -0.24 -0.53 3.87; O 0.11 -2.07 4.06; Si 1.21 -3.26 3.67; H 0.93 -4.37 4.62; H 0.99 -3.71 2.28; H 2.58 -2.76 3.87; O 0.69 0.63 4.47; Si 2.19 1.33 4.37; H 2.32 2.14 5.60; H 3.24 0.28 4.33; H 2.25 2.20 3.18; O -1.70 -0.32 4.54; Si -2.41 0.99 5.26; H -2.25 2.17 4.38; H -3.84 0.67 5.43; H -1.77 1.25 6.57"}], "lowest_complexes_found": [{"what": "the reactants' complex", "enthalpy_over_the_free_reactants_at_298_K_kJ_mol": {"ωB97M-V": -40.5, "PW6B95-D3(BJ)": -46.0, "PBE0-D3(BJ)": -38.4, "r²SCAN-D4": -32.7, "range": "13.3 kJ/mol, 34% of their mean size", "signs": "agree"}, "entropy_at_298_K_J_mol_K": -206.0, "parting": ["Mo–Cl 2.32 Å, order 1.03", "Si–C 1.84 Å, order 1.27"], "forming": ["Mo–C 4.38 Å, order 0.00", "Si–Cl 3.44 Å, order 0.04"], "other_bonds_between_the_two": ["Mo–O 2.29 Å, order 0.23"], "charge_on_the_first_reactants_atoms_e": 0.01, "spin_on_them": 0.98}]}], "rates": {"°C": [100, 200, 300, 400], "log10_rate_constant_cm3_per_molecule_and_s": {"ωB97M-V": [-36.6, -32.5, -29.7, -27.8], "PW6B95-D3(BJ)": [-36.5, -32.4, -29.7, -27.7], "PBE0-D3(BJ)": [-37.0, -32.8, -30.0, -28.0], "r²SCAN-D4": [-39.0, -34.3, -31.3, -29.1], "range": [2.5, 1.9, 1.6, 1.4]}, "ωB97M-V_log10_chance_per_collision": [-26.9, -22.8, -20.2, -18.2], "ωB97M-V_limited_at_300_°C_by": "a saddle", "ωB97M-V_tunnelling_factor_at_the_highest_saddle": [1.0, 1.0, 1.0, 1.0]}, "run_times": ["search over shapes, conformers and spins, with the learned potential OrbMol-v2, 4 runs (6 to 20 atoms): 19 to 109 s each on 4 vCPUs (AMD EPYC, Intel Xeon).", "ωB97X-D3(BJ) relaxations and vibrations, and single points in four functionals, in PySCF, 3 runs (6 to 20 atoms): 697 to 1,621 s each on 16 vCPUs (AMD EPYC).", "ωB97X-D3(BJ) relaxations and vibrations, and single points in four functionals, in PySCF (9 atoms): 1,085 s on 8 vCPUs (AMD EPYC).", "search for a reaction's path, with the learned potential OrbMol-v2, 2 runs (26 atoms): 577 to 1,036 s each on 16 vCPUs (AMD EPYC, Intel Xeon).", "ωB97X-D3(BJ) saddle search and vibrations, and single points in four functionals, in PySCF (26 atoms): 12,083 s on 32 vCPUs (AMD EPYC).", "ωB97X-D3(BJ) relaxation of a complex, its vibrations, and single points in four functionals, in PySCF (26 atoms): 13,449 s on 32 vCPUs (AMD EPYC).", "CCSD(T) in a triple-zeta basis, and MP2 in that and a quadruple-zeta one, in PySCF, 2 runs (6 to 9 atoms): 2,445 to 5,478 s each on 16 vCPUs (AMD EPYC).", "CCSD(T) in a triple-zeta basis, and MP2 in that and a quadruple-zeta one, in PySCF, 2 runs (17 to 20 atoms): 2,468 to 6,911 s each on 32 vCPUs (AMD EPYC)."]}